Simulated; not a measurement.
{"formula": "Y2O2(SO4)", "space_group": "I-42m", "property": "lattice thermal conductivity", "of": {"temperature_K": 300}, "method": {"name": "harmonic phonons by finite displacements in r²SCAN", "program": "Our DFT code for the forces and phonopy 4.13 for the interpolation, with our own scripts for the force constants and sums", "known_error": "In our tests of r²SCAN, 11 of 136 crystals with a measured structure had an imaginary mode, and in 7 crystals whose lowest mode was at 20i to 73i cm⁻¹, VASP's lay within 9 cm⁻¹ of it."}, "notes": ["Wavevectors q are in the reciprocal axes of the conventional cell.", "The remaining notes are on the crystal's structure and ground state.", "The gap in r²SCAN is typically 20 to 30% too narrow, by our tests."], "caution": "Some of these results are doubtful; see the notes after them.", "values": {"conductivity_W_per_m_K": null}, "structure": {"cell": {"a": 4.005, "c": 14.234}, "sites": [["Y", "4e", 0, 0, 0.3239], ["S", "2a", 0, 0, 0], ["O", "4d", 0, 0.5, 0.25], ["O", "8i", 0.2092, 0.2092, 0.0613]], "relaxed_in": "r²SCAN", "starting_structure": "a guess, made by putting other elements into another crystal's structure, and relaxing or resizing it with learned potentials"}, "ground_state": {"method": "r²SCAN", "program": "our DFT code", "energy_above_hull_meV_per_atom": 61, "magnetic_order": "none"}, "notes_on_the_results": {"notes": ["No conductivity was calculated, since the Boltzmann equation needs every phonon to be real.", "There are imaginary modes at 5 of the 14 wavevectors that were calculated. The lowest calculated mode is 61i cm⁻¹ at q = (1/2, 0, 1/2). It has 89% of its kinetic energy on O and 11% on S. O moves furthest. So the crystal would distort at 0 K, unless zero-point motion prevents it. Heat can make such a structure stable, which harmonic phonons can't show.", "The remaining notes are on the crystal's structure and ground state.", "The crystal lies 61 meV per atom above another structure of this formula, one built by analogy with a form of La₂SO₆, in space group C2/c."]}, "run_times": {"this_property": ["Our DFT code, r²SCAN single point, 70 runs: from 8 s (9 atoms, 72 k-points) to 53 s (27 atoms, 24 k-points) on 4 vCPUs (Intel Xeon), summing to 36 min.", "Our DFT code, r²SCAN single point, 100 runs (54 atoms, 12 k-points): 7 to 60 s each on 16 vCPUs, summing to 37 min.", "Our DFT code, r²SCAN DFPT permittivity and Born charges with their ground state (9 atoms, 72 k-points, further k-points of its own for the field's response): 12 s on 4 vCPUs (Intel Xeon).", "phonopy, phonon spectrum and thermal properties from given force constants (9 atoms): 3 s on 4 vCPUs (AMD EPYC).", "phonopy, phonon density of states from given force constants (9 atoms): 2 s on 4 vCPUs (AMD EPYC).", "Together these used 12 vCPU-hours."]}}